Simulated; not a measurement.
{"material": "Pm-3m ScAl₃(100) on P4₃2₁2 ZnP₂(001)", "family": "metals on semiconductors and insulators", "design": {"substrate": "ZnP2", "film": "ScAl3", "fit": 1}, "method": "One abrupt interface between two stoichiometric slabs in vacuum, at 0 K, with the film strained to the substrate. Indices are on the axes of each space group's standard setting. Each crystal was relaxed beforehand in r²SCAN+rVV10 in VASP. The learned potential PET-MAD ranked its faces and endings, and with D3 chose the arrangement, and but for magnetic metals and some other magnets set the film's thinning and inner displacements and each slab's far face, which DFT holds as they are. r²SCAN+rVV10 in our DFT code (PAW, 480 eV, dipole correction) relaxed up to 6 Å on each side of the interface, and the same atoms of each slab alone, for up to three pairs of endings. The values are those of the pair with the highest work of separation less the cost of its two cuts, which is the potential's less what the bare slabs gain in DFT. Band edges are those of the unstrained bulk crystals in HSE06, plus any spin–orbit shift from r²SCAN in VASP, lined up by the atoms' potentials in each slab's middle, and followed to the interface along any field there.", "check_against_measurements": {"summary": "The barriers were compared with published measurements on 249 pairs, whatever face was measured and with a pair's two barriers related by its measured gap, and were 0.45 eV off for electrons and 0.53 for holes (root mean square), with the largest misses on wide gaps. Their differences between two substrates under one metal beat predicting none, though for electrons only narrowly without the gaps of over 5 eV, but those between two metals on one substrate didn't: they were 0.44 eV off against 0.38, though 70% of those measured at 0.2 eV or more had the right sign. The works were compared with those of 62 pairs, mostly from liquid drops on ceramics or glass and then raised by 28% (the median by which the solid metals' calculated surface energies exceed their liquids' measured surface tensions), and were 0.76 J/m² too high on average, most of all on nitrides, SiC and diamond, and their differences were worse than predicting none (1.04 against 0.54 J/m²). The dipole is unchecked. Where two metals' barriers were calculated to differ by 0.65 eV or more, the measured difference was typically a third of that, so a ranking of metals is the calculation's, and may not hold in real contacts. The 25 electron barriers that were calculated at 0.6 eV or less, with 1.5 eV or more for holes, were 0.5 eV too low on average. About a fifth of the library was added after this comparison: most of its magnets, ordered alloys and semimetals, every crystal of over 24 atoms, and those with Pr, Nd or a noble gas. Eleven electron barriers with those metals, seven of them Cr's, were then 0.77 eV off, or 0.43 without Cr on BN, which was 2.2 eV too low. Three more were stopped unfinished.", "properties": {"electron barrier": {"bar": "missed, with an error in a change of substrate of 0.63 eV, against a bar of 0.40 and 1.31 for predicting no change", "least_change_taken_as_resolved": "0.65 eV"}, "hole barrier": {"bar": "missed, with an error in a change of substrate of 0.80 eV, against a bar of 0.40 and 1.71 for predicting no change", "least_change_taken_as_resolved": "0.8 eV"}}, "failed": {"a barrier's change between two metals on one substrate": "an error of 0.44 eV, against a bar of 0.40 and 0.38 for predicting no change", "work of separation": "an error in a change of 1.04 J/m², against a bar of 0.45 and 0.54 for predicting no change"}}, "known_limit": "Against measurements of liquid metals on crystals with a gap, this method's works of separation did worse than predicting no change. They are those of ideal, clean faces, and can be many times the measured ones, above all on diamond, SiC and nitrides.", "warnings": ["Nothing tests how far the two crystals would react in time, or whether this interface could be grown. Other faces, endings or oxygen contents can give very different values."], "substrate": {"formula": "ZnP2", "space_group": "P4_32_12", "lattice_lengths_A": [5.037, 5.037, 18.366], "face": "(001)", "cells_in_the_ending": 1, "outer_planes_before_relaxing": "ZnP, P₂ at 1.4 Å, ZnP at 2.7 Å", "on_the_relaxed_bare_face": "each element's outermost atom lies at a depth of 0.0 Å for P and 0.4 Å for Zn", "hse06_gap_eV": 2.12, "r2scan_rvv10_gap_without_spin_orbit_coupling_eV": 1.59, "spin_orbit_coupling_included": true, "bare_ionisation_energy_eV": 5.39, "bare_electron_affinity_eV": 3.26}, "film": {"formula": "ScAl3", "space_group": "Pm-3m", "lattice_lengths_A": [4.079, 4.079, 4.079], "face": "(100)", "cells_in_the_ending": 1, "outer_planes_before_relaxing": "ScAl, Al₂ at 2.0 Å", "on_the_relaxed_bare_face": "each element's outermost atom lies at a depth of 0.0 Å for Sc and 0.2 Å for Al", "note": "The lattice lengths are the unstrained crystal's, and the bare levels the strained film's.", "bare_work_function_eV": 3.65}, "fit": "8 cells of ScAl₃(100) on 5 of ZnP₂(001), with [01-1] along [120], in 126.8 Å² and 216 atoms; the film is strained by −2.4% and −2.4% in the plane and +1.6% along its normal", "values": {"electron_barrier_eV": 0.71, "hole_barrier_eV": 1.41, "work_of_separation_J_per_m2": 1.21, "shortest_distance_across_A": 2.48, "interface_dipole_eV": -0.33}, "standard_errors": {}, "definitions": {"electron_barrier_eV": "The substrate's conduction edge less the Fermi level.", "hole_barrier_eV": "The Fermi level less the substrate's valence edge.", "work_of_separation_J_per_m2": "The energy to part the interface into two relaxed slabs, with the film still strained.", "shortest_distance_across_A": "The shortest distance between an atom of the substrate and one of the film.", "interface_dipole_eV": "How far joining raises the film's levels against the substrate's, from where a common vacuum level puts them."}, "search": ["the learned potential PET-MAD, with D3's dispersion, relaxed 32 placings of 2 pairs of endings, and has a work of separation of 1.35 J/m² for this one", "ZnP₂ ends, before relaxing and in one cell of its face, in ZnP, P₂ at 1.4 Å, ZnP at 2.7 Å", "ScAl₃ ends, before relaxing and in one cell of its face, in ScAl, Al₂ at 2.0 Å"], "other_endings": ["in the same DFT with ScAl₃ ending in Al₂, ScAl at 2.0 Å, which ranks 0.16 J/m² behind: electron barrier 0.84 eV, hole barrier 1.28 eV, dipole +0.23 eV and work of separation 1.10 J/m², with a bare work function of 4.34 eV for ScAl₃ and Al–P nearest across (its joined cell's furthest atom, of Zn, moved 0.68 Å)"], "bonding": "shortest distance across 2.48 Å (Al–Zn, the film's atom first); contacts within 1.17 times their covalent radii and 0.7 Å of both atoms' shortest: Al–Zn 3.9 per nm² at 2.48–2.73 Å, Al–P 1.6 per nm² at 2.50–2.61 Å, Sc–P 4.7 per nm² at 2.55–2.81 Å, Sc–Zn 6.3 per nm² at 2.66–3.19 Å", "structure": {"cell_A": [[5.037, 10.073, 0.0], [-10.073, 5.037, 0.0], [0.0, 0.0, 43.2]], "symbols": "Zn P P P P Zn Zn P P P P Zn Zn P P P P Zn Zn P P P P Zn Zn P P P P Zn Zn P P P P Zn Zn P P P P Zn Zn P P P P Zn Zn P P P P Zn Zn P P P P Zn Zn P P P P Zn Zn P P P P Zn Zn P P P P Zn Zn P P P P Zn Zn P P P P Zn Zn P P P P Zn Zn P P P P Zn Zn P P P P Zn Zn P P P P Zn Zn P P P P Zn Al Al Sc Al Al Al Sc Al Al Al Sc Al Al Al Sc Al Al Al Sc Al Al Al Sc Al Al Al Sc Al Al Al Sc Al Al Al Sc Al Al Al Sc Al Al Al Sc Al Al Al Sc Al Al Al Sc Al Al Al Sc Al Al Al Sc Al Al Al Sc Al Al Al Sc Al Al Al Sc Al Al Al Sc Al Al Al Sc Al Al Al Sc Al Al Al Sc Al Al Al Sc Al Al Al Sc Al", "substrate_atoms": 120, "positions_from_the_learned_potential_A": [[-3.0, 9.44, 7.5], [-1.41, 6.05, 7.09], [-2.4, 7.43, 8.44], [-5.0, 5.07, 8.49], [-4.07, 6.63, 9.69], [-0.7, 8.3, 9.83], [-3.29, 5.72, 11.69], [-1.61, 9.07, 11.84], [-0.04, 9.98, 13.04], [-2.48, 7.46, 13.07], [-0.91, 6.56, 14.26], [-4.26, 8.24, 14.42], [-1.84, 5.81, 16.28], [-3.52, 9.16, 16.43], [-2.61, 7.6, 17.63], [-0.1, 10.03, 17.66], [-1.02, 8.49, 18.9], [-4.37, 6.8, 18.97], [-1.77, 9.39, 20.97], [-3.47, 6.09, 20.98], [-5.02, 5.13, 22.15], [-2.53, 7.59, 22.33], [-4.14, 8.35, 23.64], [-0.88, 6.33, 23.58], [-8.04, 4.4, 7.5], [-1.41, 11.08, 7.09], [-2.4, 12.47, 8.44], [-5.0, 10.11, 8.49], [-4.07, 11.66, 9.69], [-5.73, 3.27, 9.83], [-3.29, 10.75, 11.69], [-6.64, 4.04, 11.84], [-5.08, 4.94, 13.04], [-2.48, 12.5, 13.07], [-0.91, 11.59, 14.26], [-4.26, 13.27, 14.42], [-1.84, 10.85, 16.28], [-3.52, 14.2, 16.43], [-2.61, 12.63, 17.63], [-5.13, 5.0, 17.66], [-6.02, 3.4, 18.85], [-4.33, 11.77, 19.09], [-6.8, 4.2, 20.91], [-3.52, 11.03, 21.28], [-5.09, 10.09, 22.55], [-2.53, 12.6, 22.53], [-4.11, 13.75, 23.52], [-0.42, 11.98, 23.66], [2.03, 4.4, 7.5], [-6.44, 6.05, 7.09], [-7.44, 7.43, 8.44], [-10.04, 5.07, 8.49], [-9.1, 6.63, 9.69], [-5.73, 8.3, 9.83], [-8.33, 5.72, 11.69], [-6.64, 9.07, 11.84], [-5.08, 9.98, 13.04], [-7.51, 7.46, 13.07], [-5.95, 6.56, 14.26], [0.77, 3.2, 14.42], [-6.87, 5.81, 16.28], [1.52, 4.12, 16.43], [-7.65, 7.6, 17.63], [-5.13, 10.03, 17.66], [-6.02, 8.47, 18.85], [0.68, 1.73, 18.96], [-6.7, 9.39, 20.89], [-8.48, 5.91, 20.89], [0.0, 0.11, 22.14], [-7.61, 7.55, 22.06], [0.95, 3.47, 23.23], [-6.27, 6.54, 23.63], [2.03, 9.44, 7.5], [-6.44, 11.08, 7.09], [2.63, 7.43, 8.44], [0.03, 5.07, 8.49], [0.97, 6.63, 9.69], [-5.73, 13.34, 9.83], [1.74, 5.72, 11.69], [3.43, 9.07, 11.84], [-5.08, 15.01, 13.04], [2.56, 7.46, 13.07], [-5.95, 11.59, 14.26], [0.77, 8.24, 14.42], [-6.87, 10.85, 16.28], [1.52, 9.16, 16.43], [2.42, 7.6, 17.63], [4.94, 10.03, 17.66], [4.06, 8.44, 18.86], [0.68, 6.8, 18.99], [3.25, 9.36, 20.83], [1.68, 6.04, 20.95], [0.07, 5.01, 21.96], [2.38, 7.7, 22.24], [0.91, 8.66, 23.58], [-5.96, 12.14, 23.64], [-3.0, 4.4, 7.5], [-1.41, 1.01, 7.09], [-2.4, 2.39, 8.44], [0.03, 10.11, 8.49], [0.97, 11.66, 9.69], [-0.7, 3.27, 9.83], [1.74, 10.75, 11.69], [-1.61, 4.04, 11.84], [-0.04, 4.94, 13.04], [-2.48, 2.42, 13.07], [-0.91, 1.52, 14.26], [-4.26, 3.2, 14.42], [3.2, 10.85, 16.28], [-3.52, 4.12, 16.43], [-2.61, 2.56, 17.63], [-0.1, 5.0, 17.66], [-0.98, 3.41, 18.81], [0.68, 11.81, 18.97], [-1.82, 4.4, 20.7], [1.61, 11.03, 20.94], [0.06, 10.22, 22.21], [-2.49, 2.61, 22.05], [-3.93, 3.65, 23.27], [-0.82, 1.85, 23.54], [2.23, 4.81, 36.11], [0.97, 2.29, 36.1], [0.34, 4.18, 33.96], [-7.21, 7.95, 34.02], [2.23, 4.81, 31.91], [0.97, 2.29, 31.91], [0.36, 4.16, 29.84], [-7.2, 7.93, 29.86], [2.23, 4.78, 27.75], [0.99, 2.25, 27.73], [0.36, 4.15, 25.61], [-7.19, 7.88, 25.81], [4.75, 9.84, 36.11], [3.49, 7.32, 36.1], [2.86, 9.21, 33.96], [-4.69, 12.99, 34.02], [4.75, 9.84, 31.91], [3.49, 7.32, 31.91], [2.85, 9.22, 29.85], [-4.71, 12.98, 29.85], [4.71, 9.81, 27.73], [3.46, 7.32, 27.78], [2.74, 9.24, 25.54], [-4.83, 12.96, 25.83], [-6.58, 6.07, 36.11], [-2.81, 13.62, 36.1], [-8.47, 5.44, 33.96], [-5.95, 4.18, 34.02], [-6.58, 6.07, 31.91], [-2.8, 13.62, 31.91], [-8.49, 5.42, 29.85], [-5.96, 4.18, 29.84], [-6.6, 6.05, 27.77], [-2.83, 13.66, 27.73], [-8.5, 5.37, 25.54], [-5.97, 4.2, 25.79], [-2.8, 7.33, 36.11], [-4.06, 4.81, 36.1], [-4.69, 6.69, 33.96], [-2.18, 5.43, 34.02], [-2.8, 7.32, 31.91], [-4.06, 4.8, 31.91], [-4.67, 6.69, 29.83], [-2.15, 5.44, 29.86], [-2.75, 7.33, 27.75], [-4.06, 4.8, 27.75], [-4.65, 6.72, 25.73], [-2.09, 5.48, 25.81], [-4.06, 11.1, 36.11], [-5.32, 8.58, 36.1], [-5.95, 10.47, 33.96], [-3.44, 9.21, 34.02], [-4.06, 11.1, 31.91], [-5.32, 8.58, 31.91], [-5.95, 10.45, 29.84], [-3.43, 9.21, 29.86], [-4.08, 11.12, 27.77], [-5.32, 8.56, 27.77], [-5.92, 10.38, 25.72], [-3.36, 9.22, 25.86], [-0.29, 12.36, 36.11], [-1.55, 9.84, 36.1], [-2.18, 11.73, 33.96], [0.34, 10.47, 34.02], [-0.28, 12.36, 31.91], [-1.55, 9.84, 31.91], [-2.19, 11.75, 29.83], [0.33, 10.49, 29.85], [-0.3, 12.39, 27.76], [-1.51, 9.88, 27.76], [-2.27, 11.79, 25.67], [0.25, 10.57, 25.79], [-1.55, 3.55, 36.11], [2.23, 11.1, 36.1], [-3.44, 2.92, 33.96], [-0.92, 1.66, 34.02], [-1.54, 3.55, 31.91], [2.23, 11.1, 31.91], [-3.43, 2.93, 29.84], [-0.92, 1.66, 29.84], [-1.53, 3.57, 27.76], [2.19, 11.1, 27.75], [-3.42, 2.95, 25.65], [-0.94, 1.62, 25.99], [0.97, 8.59, 36.11], [-0.29, 6.06, 36.1], [-0.92, 7.95, 33.96], [1.6, 6.69, 34.02], [0.97, 8.58, 31.91], [-0.29, 6.06, 31.91], [-0.9, 7.97, 29.83], [1.61, 6.69, 29.84], [1.0, 8.59, 27.74], [-0.26, 6.06, 27.76], [-0.81, 7.99, 25.67], [1.66, 6.65, 25.81]], "relaxed_positions_A": [[-3.0, 9.44, 7.5], [-1.41, 6.05, 7.09], [-2.4, 7.43, 8.44], [-5.0, 5.07, 8.49], [-4.07, 6.63, 9.69], [-0.7, 8.3, 9.83], [-3.29, 5.72, 11.69], [-1.61, 9.07, 11.84], [-0.04, 9.98, 13.04], [-2.48, 7.46, 13.07], [-0.91, 6.56, 14.26], [-4.26, 8.24, 14.42], [-1.84, 5.81, 16.28], [-3.52, 9.16, 16.43], [-2.61, 7.6, 17.63], [-0.1, 10.03, 17.66], [-1.02, 8.49, 18.9], [-4.36, 6.8, 18.98], [-1.74, 9.39, 20.99], [-3.46, 6.12, 21.02], [-5.02, 5.15, 22.17], [-2.51, 7.61, 22.38], [-4.11, 8.39, 23.68], [-0.9, 6.28, 23.65], [-8.04, 4.4, 7.5], [-1.41, 11.08, 7.09], [-2.4, 12.47, 8.44], [-5.0, 10.11, 8.49], [-4.07, 11.66, 9.69], [-5.73, 3.27, 9.83], [-3.29, 10.75, 11.69], [-6.64, 4.04, 11.84], [-5.08, 4.94, 13.04], [-2.48, 12.5, 13.07], [-0.91, 11.59, 14.26], [-4.26, 13.27, 14.42], [-1.84, 10.85, 16.28], [-3.52, 14.2, 16.43], [-2.61, 12.63, 17.63], [-5.13, 5.0, 17.66], [-6.03, 3.41, 18.86], [-4.32, 11.78, 19.09], [-6.79, 4.22, 20.91], [-3.5, 11.04, 21.27], [-5.07, 10.11, 22.52], [-2.51, 12.61, 22.51], [-4.1, 13.75, 23.53], [-0.44, 11.96, 23.7], [2.03, 4.4, 7.5], [-6.44, 6.05, 7.09], [-7.44, 7.43, 8.44], [-10.04, 5.07, 8.49], [-9.1, 6.63, 9.69], [-5.73, 8.3, 9.83], [-8.33, 5.72, 11.69], [-6.64, 9.07, 11.84], [-5.08, 9.98, 13.04], [-7.51, 7.46, 13.07], [-5.95, 6.56, 14.26], [0.77, 3.2, 14.42], [-6.87, 5.81, 16.28], [1.52, 4.12, 16.43], [-7.65, 7.6, 17.63], [-5.13, 10.03, 17.66], [-6.03, 8.48, 18.86], [0.67, 1.74, 18.97], [-6.71, 9.41, 20.9], [-8.48, 5.94, 20.91], [0.02, 0.14, 22.17], [-7.61, 7.57, 22.08], [0.92, 3.5, 23.21], [-6.28, 6.55, 23.67], [2.03, 9.44, 7.5], [-6.44, 11.08, 7.09], [2.63, 7.43, 8.44], [0.03, 5.07, 8.49], [0.97, 6.63, 9.69], [-5.73, 13.34, 9.83], [1.74, 5.72, 11.69], [3.43, 9.07, 11.84], [-5.08, 15.01, 13.04], [2.56, 7.46, 13.07], [-5.95, 11.59, 14.26], [0.77, 8.24, 14.42], [-6.87, 10.85, 16.28], [1.52, 9.16, 16.43], [2.42, 7.6, 17.63], [4.94, 10.03, 17.66], [4.06, 8.45, 18.86], [0.67, 6.81, 18.99], [3.27, 9.36, 20.86], [1.67, 6.07, 20.96], [0.06, 5.04, 21.96], [2.39, 7.7, 22.27], [0.92, 8.66, 23.62], [-5.92, 12.11, 23.68], [-3.0, 4.4, 7.5], [-1.41, 1.01, 7.09], [-2.4, 2.39, 8.44], [0.03, 10.11, 8.49], [0.97, 11.66, 9.69], [-0.7, 3.27, 9.83], [1.74, 10.75, 11.69], [-1.61, 4.04, 11.84], [-0.04, 4.94, 13.04], [-2.48, 2.42, 13.07], [-0.91, 1.52, 14.26], [-4.26, 3.2, 14.42], [3.2, 10.85, 16.28], [-3.52, 4.12, 16.43], [-2.61, 2.56, 17.63], [-0.1, 5.0, 17.66], [-0.99, 3.42, 18.82], [0.68, 11.81, 18.98], [-1.82, 4.43, 20.71], [1.63, 11.05, 20.94], [0.09, 10.22, 22.23], [-2.49, 2.64, 22.06], [-3.95, 3.62, 23.27], [-0.82, 1.88, 23.55], [2.22, 4.8, 36.16], [0.96, 2.28, 36.16], [0.33, 4.17, 34.01], [-7.23, 7.95, 34.08], [2.22, 4.8, 31.97], [0.96, 2.28, 31.97], [0.34, 4.16, 29.9], [-7.22, 7.93, 29.91], [2.2, 4.78, 27.83], [0.98, 2.25, 27.79], [0.37, 4.15, 25.65], [-7.19, 7.88, 25.86], [4.74, 9.84, 36.16], [3.48, 7.32, 36.16], [2.85, 9.21, 34.01], [-4.71, 12.98, 34.08], [4.74, 9.84, 31.97], [3.48, 7.32, 31.97], [2.84, 9.21, 29.9], [-4.72, 12.98, 29.91], [4.71, 9.8, 27.78], [3.44, 7.3, 27.85], [2.76, 9.2, 25.59], [-4.81, 12.91, 25.9], [-6.6, 6.06, 36.16], [-2.82, 13.61, 36.16], [-8.48, 5.43, 34.01], [-5.97, 4.17, 34.08], [-6.59, 6.06, 31.97], [-2.82, 13.61, 31.97], [-8.49, 5.42, 29.9], [-5.97, 4.18, 29.91], [-6.6, 6.04, 27.82], [-2.82, 13.65, 27.8], [-8.5, 5.37, 25.58], [-5.97, 4.2, 25.84], [-2.82, 7.32, 36.16], [-4.08, 4.8, 36.16], [-4.71, 6.69, 34.01], [-2.19, 5.43, 34.08], [-2.82, 7.32, 31.97], [-4.08, 4.8, 31.97], [-4.69, 6.68, 29.9], [-2.16, 5.44, 29.91], [-2.77, 7.32, 27.81], [-4.07, 4.8, 27.81], [-4.66, 6.72, 25.77], [-2.1, 5.48, 25.87], [-4.08, 11.1, 36.16], [-5.34, 8.58, 36.16], [-5.97, 10.47, 34.01], [-3.45, 9.21, 34.08], [-4.08, 11.1, 31.97], [-5.34, 8.58, 31.97], [-5.97, 10.44, 29.9], [-3.44, 9.21, 29.92], [-4.09, 11.11, 27.85], [-5.33, 8.55, 27.84], [-5.96, 10.41, 25.83], [-3.39, 9.24, 25.91], [-0.3, 12.36, 36.16], [-1.56, 9.84, 36.16], [-2.19, 11.72, 34.01], [0.33, 10.46, 34.08], [-0.3, 12.35, 31.97], [-1.56, 9.83, 31.97], [-2.2, 11.74, 29.89], [0.33, 10.48, 29.91], [-0.31, 12.39, 27.83], [-1.51, 9.87, 27.83], [-2.25, 11.77, 25.75], [0.27, 10.57, 25.85], [-1.56, 3.54, 36.16], [2.22, 11.1, 36.16], [-3.45, 2.91, 34.01], [-0.93, 1.65, 34.08], [-1.56, 3.54, 31.97], [2.22, 11.09, 31.97], [-3.44, 2.92, 29.89], [-0.93, 1.65, 29.89], [-1.54, 3.57, 27.81], [2.19, 11.1, 27.8], [-3.43, 2.96, 25.68], [-0.95, 1.63, 26.02], [0.96, 8.58, 36.16], [-0.3, 6.06, 36.16], [-0.93, 7.95, 34.01], [1.59, 6.69, 34.08], [0.96, 8.58, 31.97], [-0.3, 6.06, 31.97], [-0.92, 7.96, 29.9], [1.59, 6.68, 29.91], [0.98, 8.58, 27.81], [-0.27, 6.06, 27.83], [-0.83, 8.0, 25.72], [1.63, 6.64, 25.86]], "largest_force_eV_per_A": 0.015}, "run_times": ["structure search with the learned potential PET-MAD and D3 (216 atoms): 530 s on 16 vCPUs (AMD EPYC).", "r²SCAN+rVV10 potentials and edges of a bulk crystal in our DFT code (24 atoms): 7 s on 16 vCPUs (AMD EPYC).", "HSE06 band edges of a bulk crystal in our DFT code (24 atoms): 18 s on 60 vCPUs (AMD EPYC).", "r²SCAN+rVV10 relaxation of a slab in our DFT code, 5 runs (96 to 216 atoms): 61 to 545 s each on 16 vCPUs (Intel Xeon).", "r²SCAN+rVV10 single point of a slab in our DFT code, 2 runs (216 atoms): 323 to 504 s each on 60 vCPUs (AMD EPYC, Intel Xeon).", "r²SCAN+rVV10 single point of a slab in our DFT code, 3 runs (96 to 120 atoms): 91 to 262 s each on 16 vCPUs (Intel Xeon)."]}